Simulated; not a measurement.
{"property": "energy of a planar fault", "host": "W", "host_structure": "bcc", "fault": "coherent twin boundary on (1 1 2)", "condition": "−3% of normal strain", "series": ["The coherent twin boundary on (1 1 2) in bcc W, by normal strain"], "definition": "The energy is the excess over the perfect crystal, for each unit of the fault's area. The crystal is mirrored across the boundary. The strain lies along the normal, with the plane's lattice held, and the crystal free to shear. Every functional's energy is at r²SCAN's constant normal stress, and counts the work done against that, which is most of the strain's effect, so their agreement on it says little.", "method": "r²SCAN, with plane waves and PAW, in a periodic cell of 28 atoms with no vacuum, and two boundaries in its 35 Å. Its structure was searched for in the unstrained neutral crystal. The learned potential PET-MAD relaxed 28 shaken starts, of which 20 covered the two sides' translations, and 4 in cells doubled in the plane. r²SCAN relaxed the ideal structure, the potential's lowest and a shake of the best, with the atoms and the cell's third vector free. No atom was added or removed. The best was then shaken and relaxed again with the normal strain, so a quite different form that this favours would be missed. The plane waves faded out smoothly about a cutoff of 330 eV, with Gaussian smearing of 0.2 eV, and energies are taken to zero width. It was relaxed on 15×9×1 k-points, and its energy is on 30×18×3. The DFT code's search for lower electronic states ran on each final structure, and included magnetic ones. PBEsol, RPBE and LDA repeated it as single points on r²SCAN's structures, at 330, 330 and 330 eV. The structures were scaled by 0.995 for PBEsol, 1.009 for RPBE and 0.989 for LDA, which brings the pure host to that functional's own volume. There is no spin–orbit coupling, and no vibration or temperature. Neighbours are listed out to 3.35 Å, or to 1.22 times the nearest one's distance if that is more.", "known_errors": "Boundaries of this sort haven't been checked against measurements. Cells half as long again moved 14 faults' energies by 1.2 mJ/m² (0.5%) on average, and at most by 9 (2.5%). A search with about three times the starts changed none of 19 boundaries drawn at random. A metal's expansion is an estimate, corrected by the finer mesh's stress and a guessed stiffness, and can differ by 0.05 Å from its relaxed structure's. The effect of strain or of carriers hasn't been checked against measurements.", "fault_energy_mJ_per_m2": {"r2SCAN": 978, "PBEsol": 893, "RPBE": 859, "LDA": 879}, "agreement": "The methods agree on the sign. They span 119, or 13% of their mean size.", "at_the_fault_r2SCAN": {"energy_for_each_cell_of_the_plane_meV": 750.7, "area_of_that_cell_ang2": 12.3, "on_the_coarser_mesh_mJ_per_m2": 984, "expansion_along_the_normal_ang": 0.08, "nearest_inequivalent_atoms": [{"element": "W", "height_ang": -5.06, "neighbours_ang": "1 W at 2.669, 1 W at 2.677, 2 W at 2.720, 2 W at 2.727, 2 W at 2.744, 1 W at 3.106, 1 W at 3.112, 2 W at 3.152, 2 W at 3.158", "bader_charge_e": 0.0}, {"element": "W", "height_ang": -3.81, "neighbours_ang": "1 W at 2.644, 1 W at 2.670, 2 W at 2.720, 2 W at 2.736, 2 W at 2.744, 1 W at 3.092, 1 W at 3.097, 4 W at 3.151", "bader_charge_e": 0.02}, {"element": "W", "height_ang": -2.55, "neighbours_ang": "1 W at 2.669, 1 W at 2.698, 2 W at 2.709, 2 W at 2.736, 2 W at 2.744, 1 W at 3.112, 2 W at 3.141, 3 W at 3.150", "bader_charge_e": 0.0}, {"element": "W", "height_ang": -1.33, "neighbours_ang": "1 W at 2.644, 1 W at 2.655, 2 W at 2.709, 2 W at 2.744, 2 W at 2.771, 1 W at 3.092, 2 W at 3.141, 2 W at 3.166", "bader_charge_e": -0.02}, {"element": "W", "height_ang": 0.0, "neighbours_ang": "2 W at 2.699, 2 W at 2.744, 2 W at 2.765, 2 W at 2.771, 1 W at 3.145, 1 W at 3.153, 2 W at 3.166, 2 W at 3.174", "bader_charge_e": 0.02}, {"element": "W", "height_ang": 1.33, "neighbours_ang": "1 W at 2.644, 1 W at 2.655, 2 W at 2.711, 2 W at 2.744, 2 W at 2.765, 1 W at 3.094, 2 W at 3.139, 2 W at 3.174", "bader_charge_e": -0.02}]}, "perfect_crystal_r2SCAN": {"space_group": "Im-3m (229)", "unstrained_cell_to_which_the_indices_refer": {"a_ang": 3.169, "b_ang": 3.169, "c_ang": 3.169, "alpha": 90.0, "beta": 90.0, "gamma": 90.0}, "bulk_modulus_at_fixed_shape_and_sites_GPa": 319, "stress_xx_yy_zz_GPa_tension_positive": [-7.2, -6.6, -17.7], "atoms": [{"element": "W", "neighbours_ang": "2 W at 2.671, 4 W at 2.727, 2 W at 2.744, 2 W at 3.107, 4 W at 3.153", "bader_charge_e": 0.0}]}, "structure_r2SCAN": {"space_group": "Pmc2_1 (26)", "cell_ang": [[2.744, 0.0, 0.0], [0.0, 4.482, 0.0], [0.0, 0.0, 35.302]], "atoms_ang": ["W 1.823 0.000 -0.063", "W 0.907 2.240 1.191", "W -0.006 0.000 2.445", "W 1.827 2.240 3.705", "W 0.916 0.000 4.950", "W -0.012 2.240 6.216", "W 1.820 0.000 7.435", "W 0.875 2.240 8.763", "W 1.805 0.000 10.090", "W -0.024 2.240 11.310", "W 0.904 0.000 12.575", "W 1.815 2.240 13.820", "W -0.019 0.000 15.080", "W 0.895 2.240 16.334", "W 1.810 0.000 17.588", "W -0.019 2.240 18.842", "W 0.895 0.000 20.096", "W 1.806 2.240 21.356", "W -0.028 0.000 22.601", "W 0.901 2.240 23.867", "W 1.813 0.000 25.086", "W 0.014 2.240 26.414", "W 1.828 0.000 27.741", "W 0.913 2.240 28.961", "W -0.015 0.000 30.226", "W 1.818 2.240 31.471", "W 0.908 0.000 32.731", "W -0.006 2.240 33.985"]}, "run_times": ["r²SCAN relaxation of the perfect crystal, in the DFT code (1 atoms): 11 s on 8 vCPUs (AMD EPYC).", "a search of a boundary's structures on the learned potential PET-MAD (28 atoms): 39 s on 16 vCPUs (Intel Xeon).", "r²SCAN relaxation of a fault, with single points of it and of the perfect crystal, in the DFT code (28 atoms): 978 s on 16 vCPUs (AMD EPYC).", "r²SCAN relaxation of a fault under its strain or carriers, with single points of it and of the perfect crystal, in the DFT code (28 atoms): 1,518 s on 16 vCPUs (Intel Xeon).", "PBEsol search for the perfect crystal's volume, in the DFT code (1 atoms): 5 s on 8 vCPUs (AMD EPYC).", "PBEsol single points on r²SCAN's structures, in the DFT code (28 atoms): 755 s on 16 vCPUs (Intel Xeon).", "RPBE search for the perfect crystal's volume, in the DFT code (1 atoms): 5 s on 8 vCPUs (AMD EPYC).", "RPBE single points on r²SCAN's structures, in the DFT code (28 atoms): 1,353 s on 16 vCPUs (Intel Xeon).", "LDA search for the perfect crystal's volume, in the DFT code (1 atoms): 5 s on 8 vCPUs (AMD EPYC).", "LDA single points on r²SCAN's structures, in the DFT code (28 atoms): 375 s on 16 vCPUs (AMD EPYC)."]}